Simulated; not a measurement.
{"formula": "BaNbF7", "space_group": "Pa-3", "property": "band gap", "method": {"name": "HSE06, without phonons or spin–orbit coupling, but for the values that name the coupling", "program": "dft", "known_error": "We have no test on such crystals, and in our tests on other compounds of early transition metals HSE06 was usually wider than the measured gap, mostly an edge of absorption, by 0.4 to 1.0 eV."}, "notes": ["HSE06's band edges were sought on its k-mesh, at points where the ground state's bands lie at or near their edges, and where its own levels pointed to a narrower gap. So a place that symmetry doesn't fix is usually taken from those bands, and is only rough.", "Coordinates of k are in the reciprocal axes of the conventional cell."], "structure": {"cell": {"a": 9.902}, "sites": [["Ba", "4a", 0, 0, 0], ["Ba", "4b", 0.5, 0.5, 0.5], ["Nb", "8c", 0.2231, 0.2231, 0.2231], ["F", "8c", 0.3352, 0.3352, 0.3352], ["F", "24d", 0.0522, 0.117, 0.2555], ["F", "24d", 0.1001, 0.1355, 0.7738]], "relaxed_in": "r²SCAN", "starting_structure": "a guess, made by putting other elements into another crystal's structure, and relaxing or resizing it with learned potentials"}, "values": {"band_gap_eV": 7.15, "gap_type": "direct", "valence_top_at": "near k = (0.39, 0, 0)", "conduction_bottom_at": "near k = (0.39, 0, 0)", "least_direct_gap_eV": 7.15, "band_gap_with_spin_orbit_eV": 7.14}, "ground_state": {"method": "r²SCAN", "program": "dft", "energy_above_hull_meV_per_atom": 0, "band_gap_eV": 5.63, "magnetic_order": "none"}, "notes_on_the_results": {"notes": ["The gap with spin–orbit coupling is HSE06's, less the 0.01 eV that the coupling takes from the gap in r²SCAN on this structure."]}, "run_times": {"this_property": ["HSE06 single point with band energies (72 atoms, 2×2×2 k-mesh, bands at 3 k-points): 27 s on 32 vCPUs (AMD EPYC).", "r²SCAN+SOC single point with band energies (72 atoms, 3×3×3 k-mesh, with a search for the band edges over many further k-points): 50 s on 16 vCPUs (AMD EPYC).", "Together these used 28 vCPU-minutes.", "Of these, the runs added for a study of the band edges with spin–orbit coupling (methods run: r²SCAN+SOC) used 13 vCPU-minutes.", "A calculation may also rest on runs that weren't added for it."]}}